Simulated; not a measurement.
{"material": "Mg", "structure_type": "space group P6_3/mmc", "space_group": "P6_3/mmc (194)", "method": "Plane-wave PAW DFT, on a perfect, fully ordered crystal. r²SCAN, PBEsol and RPBE each relaxed it at 0 K within its space group, and searched its primitive cell for a lower electronic or magnetic state. Each keeps its own lattice. The main method is r²SCAN, whose lattice and moments any further method takes, with no such search. Spin–orbit coupling is left out unless it's named. The values are thermal means at 295 K over the interpolated bands' Fermi surface, of both spins. ρλ is the resistivity times the mean free path if every state has the same path, and at equal specularity and reflection a lower one usually means that walls and grain boundaries cost less. Its mean is that of the mean conductivity. The ballistic conductance is per area of the named plane. Sheets are counted in the double-zone scheme where the space group sticks bands together. These values have no lab check of their own.", "conventional_cell_by_method": {"r²SCAN": {"a_A": 3.1799, "c_A": 5.1563}, "PBEsol": {"a_A": 3.1754, "c_A": 5.1572}, "RPBE": {"a_A": 3.2295, "c_A": 5.2454}}, "primitive_cell_in_r²SCAN": {"vectors_A": [[3.1799, 0.0, 0.0], [-1.59, 2.7539, 0.0], [0.0, 0.0, 5.1563]], "fractional_sites": [["Mg", 0.3333, 0.6667, 0.25], ["Mg", 0.6667, 0.3333, 0.75]]}, "by_method": {"r²SCAN": {"rho_lambda_1e-16_ohm_m2": {"along a": 10.9, "along c": 9.75, "mean": 10.5}, "ballistic_conductance_1e15_S_m2": {"(0001)": 0.71, "(10-10)": 0.685, "(11-20)": 0.696, "(10-11)": 0.708, "mean over all planes": 0.716}, "area_of_both_spins_per_A2": 29.2, "mean_speed_1e5_m_s": 11.7, "states_per_eV_and_atom": 0.377}, "PBEsol": {"rho_lambda_1e-16_ohm_m2": {"along a": 9.75, "along c": 8.83, "mean": 9.43}, "ballistic_conductance_1e15_S_m2": {"(0001)": 0.792, "(10-10)": 0.766, "(11-20)": 0.777, "(10-11)": 0.788, "mean over all planes": 0.796}, "area_of_both_spins_per_A2": 32.4, "mean_speed_1e5_m_s": 11.6, "states_per_eV_and_atom": 0.415}, "RPBE": {"rho_lambda_1e-16_ohm_m2": {"along a": 10.0, "along c": 9.04, "mean": 9.68}, "ballistic_conductance_1e15_S_m2": {"(0001)": 0.773, "(10-10)": 0.746, "(11-20)": 0.756, "(10-11)": 0.768, "mean over all planes": 0.775}, "area_of_both_spins_per_A2": 31.6, "mean_speed_1e5_m_s": 11.5, "states_per_eV_and_atom": 0.428}, "r²SCAN with spin–orbit coupling": {"rho_lambda_1e-16_ohm_m2": {"along a": 10.9, "along c": 9.71, "mean": 10.5}, "ballistic_conductance_1e15_S_m2": {"(0001)": 0.712, "(10-10)": 0.685, "(11-20)": 0.697, "(10-11)": 0.709, "mean over all planes": 0.717}, "area_of_both_spins_per_A2": 29.2, "mean_speed_1e5_m_s": 11.7, "states_per_eV_and_atom": 0.377}, "LAK": {"rho_lambda_1e-16_ohm_m2": {"along a": 11.7, "along c": 9.99, "mean": 11.1}, "ballistic_conductance_1e15_S_m2": {"(0001)": 0.68, "(10-10)": 0.638, "(11-20)": 0.65, "(10-11)": 0.667, "mean over all planes": 0.676}, "area_of_both_spins_per_A2": 27.6, "mean_speed_1e5_m_s": 11.7, "states_per_eV_and_atom": 0.36}, "TASK": {"rho_lambda_1e-16_ohm_m2": {"along a": 16.4, "along c": 12.9, "mean": 15.0}, "ballistic_conductance_1e15_S_m2": {"(0001)": 0.511, "(10-10)": 0.457, "(11-20)": 0.47, "(10-11)": 0.488, "mean over all planes": 0.499}, "area_of_both_spins_per_A2": 20.3, "mean_speed_1e5_m_s": 11.5, "states_per_eV_and_atom": 0.282}, "HSE06": {"rho_lambda_1e-16_ohm_m2": {"along a": 10.7, "along c": 9.32, "mean": 10.2}, "ballistic_conductance_1e15_S_m2": {"(0001)": 0.738, "(10-10)": 0.698, "(11-20)": 0.708, "(10-11)": 0.724, "mean over all planes": 0.733}, "area_of_both_spins_per_A2": 29.9, "mean_speed_1e5_m_s": 12.7, "states_per_eV_and_atom": 0.356}}, "mean_rho_lambda": {"range_across_methods_as_percent_of_their_mean": 51.0, "over_copper's_in_the_same_functional": {"r²SCAN": 1.59, "PBEsol": 1.45, "RPBE": 1.4, "r²SCAN with spin–orbit coupling": 1.59, "LAK": 1.68, "TASK": 2.29, "HSE06": 1.55}}, "sheets_in_r²SCAN_at_0_K_with_at_least_1_percent_of_the_area": [{"copies": 1, "form": "open", "percent_of_the_area": 50.0, "mean_speed_1e5_m_s": 11.7}, {"copies": 1, "form": "closed, around electrons", "percent_of_the_area": 15.0, "mean_speed_1e5_m_s": 13.4}, {"copies": 6, "form": "closed, around electrons", "percent_of_the_area": 29.0, "mean_speed_1e5_m_s": 10.0}, {"copies": 2, "form": "closed, around electrons", "percent_of_the_area": 5.6, "mean_speed_1e5_m_s": 13.9}], "percent_of_the_projected_states_within_0.1_eV_of_the_Fermi_level_in_r²SCAN": {"Mg s": 39, "Mg p": 59, "Mg d": 2}, "run_times": ["r²SCAN relaxation of the crystal, with a search for lower electronic states, in the DFT code (2 atoms): 98 s on 16 vCPUs (Intel Xeon).", "PBEsol relaxation of the crystal, with a search for lower electronic states, in the DFT code (2 atoms): 29 s on 32 vCPUs (Intel Xeon).", "RPBE relaxation of the crystal, with a search for lower electronic states, in the DFT code (2 atoms): 64 s on 32 vCPUs (Intel Xeon).", "r²SCAN Fermi surface, in the DFT code (2 atoms): 12 s on 16 vCPUs (Intel Xeon).", "PBEsol Fermi surface, in the DFT code (2 atoms): 10 s on 16 vCPUs (Intel Xeon).", "RPBE Fermi surface, in the DFT code (2 atoms): 5 s on 16 vCPUs (Intel Xeon 6975P-C).", "r²SCAN with spin–orbit coupling Fermi surface, in the DFT code (2 atoms): 4 s on 16 vCPUs (AMD EPYC 9R45).", "LAK Fermi surface, in the DFT code (2 atoms): 15 s on 16 vCPUs (Intel Xeon).", "TASK Fermi surface, in the DFT code (2 atoms): 5 s on 16 vCPUs (AMD EPYC).", "HSE06 Fermi surface, in the DFT code (2 atoms): 27 s on 16 vCPUs (Intel Xeon)."]}